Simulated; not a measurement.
{"material": "amorphous Al₆₅Si₃₅ oxynitride with 12% N", "family": "silicate, aluminate and oxynitride glasses", "design": {"Al": 65, "Mg": 0, "Sr": 0, "La": 0, "Y": 0, "Sc": 0, "Ta": 0, "Ti": 0, "nitrogen": 12}, "nominal_atomic_percent": {"Al": 25.19, "Si": 13.56, "O": 53.89, "N": 7.35}, "method": "One small cell of this glass, which a learned potential quenched from the melt. r²SCAN in the DFT code relaxed the atoms without spin, in a cell whose volume the potential had set, and HSE06 was run on the result. A gap lies between a cell's highest filled and lowest empty levels at Γ, so tail and defect states count. The formation energy is from the elements' crystals and O₂ and N₂ molecules, with no correction. The quench is many orders of magnitude faster than any real melt's, and the glass has no hydrogen or pores, so a deposited film may be denser or lighter. This composition may crystallise, unmix or lose nitrogen when it is really melted.", "check_against_measurements": "None of these values has been checked against measurements.", "atoms_in_the_cell": {"Al": 20, "N": 6, "O": 43, "Si": 11}, "shows_crystalline_order": false, "formation_energy_ev_per_atom": -2.765, "r2scan_gap_ev": 3.769, "hse06_gap_ev": 4.692, "relaxation": {"converged": true, "steps": 6, "energy_change_ev": -0.065, "largest_force_left_ev_per_angstrom": 0.028}, "structure_from_the_learned_potential": {"cubic_cell_side_angstrom": 9.931, "positions_angstrom": {"Al": [[5.484, 0.42, 0.7], [2.627, 0.238, 8.633], [0.378, 9.557, 0.304], [4.804, 2.066, 8.418], [0.763, 8.747, 3.156], [0.753, 4.912, 8.197], [0.102, 4.162, 5.506], [0.501, 6.827, 5.498], [4.934, 8.487, 8.425], [5.995, 9.208, 3.002], [3.417, 0.782, 3.56], [6.617, 3.818, 0.126], [6.55, 5.854, 7.879], [9.848, 3.853, 1.143], [8.404, 9.47, 4.931], [3.982, 5.608, 9.267], [5.896, 7.03, 0.846], [8.551, 0.982, 1.938], [9.649, 9.137, 7.75], [7.411, 2.898, 7.031]], "N": [[0.818, 0.504, 8.566], [2.012, 7.447, 2.646], [1.617, 0.405, 3.614], [9.262, 7.918, 4.221], [4.264, 9.519, 2.231], [6.625, 7.567, 2.538]], "O": [[5.881, 8.684, 9.925], [5.972, 1.763, 6.85], [7.34, 6.605, 9.376], [8.962, 6.79, 1.639], [0.786, 5.468, 4.3], [4.257, 0.49, 5.087], [1.455, 3.748, 7.034], [1.192, 4.842, 1.809], [2.382, 6.85, 5.784], [5.429, 5.162, 0.408], [9.884, 2.322, 2.227], [0.682, 2.737, 4.782], [2.144, 9.159, 0.488], [5.824, 2.203, 9.888], [9.801, 5.526, 6.662], [8.875, 2.329, 7.664], [6.788, 4.1, 8.214], [6.616, 9.721, 4.668], [9.36, 8.277, 9.351], [5.708, 4.232, 4.232], [3.916, 3.86, 8.338], [4.994, 6.659, 8.208], [4.29, 0.481, 9.225], [0.586, 3.243, 9.462], [0.742, 7.919, 7.074], [8.103, 3.856, 0.965], [8.914, 1.115, 0.155], [6.814, 0.54, 1.967], [8.017, 3.719, 5.554], [6.707, 5.898, 6.153], [2.319, 6.046, 8.397], [8.529, 9.626, 6.611], [3.959, 7.117, 0.709], [3.682, 3.652, 5.67], [9.776, 5.628, 9.468], [9.623, 9.419, 1.887], [5.651, 9.129, 7.025], [3.178, 1.709, 7.513], [3.874, 2.472, 3.281], [7.966, 5.575, 3.806], [8.876, 0.899, 3.878], [3.135, 8.565, 7.929], [3.297, 5.08, 3.434]], "Si": [[8.146, 7.01, 3.054], [5.595, 0.314, 5.917], [2.285, 7.319, 7.299], [9.771, 1.889, 8.898], [7.011, 4.912, 4.917], [1.839, 5.716, 2.994], [4.111, 3.834, 4.095], [0.465, 1.633, 3.678], [3.113, 8.282, 1.584], [2.981, 3.278, 7.047], [8.858, 6.818, 0.029]]}}, "structure_relaxed_by_dft": {"cubic_cell_side_angstrom": 9.931, "positions_angstrom": {"Al": [[5.467, 0.429, 0.717], [2.629, 0.248, 8.609], [0.37, 9.582, 0.317], [4.804, 2.067, 8.424], [0.759, 8.742, 3.159], [0.76, 4.919, 8.188], [0.13, 4.167, 5.485], [0.515, 6.819, 5.493], [4.936, 8.479, 8.429], [5.981, 9.191, 3.007], [3.411, 0.783, 3.577], [6.617, 3.834, 0.126], [6.57, 5.868, 7.852], [9.839, 3.822, 1.178], [8.393, 9.446, 4.944], [3.994, 5.609, 9.26], [5.893, 7.039, 0.854], [8.54, 0.969, 1.96], [9.66, 9.136, 7.76], [7.397, 2.911, 7.026]], "N": [[0.82, 0.515, 8.561], [2.003, 7.435, 2.634], [1.614, 0.391, 3.641], [9.265, 7.909, 4.223], [4.26, 9.519, 2.235], [6.635, 7.564, 2.537]], "O": [[5.876, 8.699, 9.925], [5.973, 1.765, 6.855], [7.346, 6.607, 9.374], [8.97, 6.768, 1.633], [0.79, 5.471, 4.289], [4.245, 0.488, 5.108], [1.463, 3.753, 7.037], [1.198, 4.813, 1.811], [2.38, 6.843, 5.78], [5.423, 5.171, 0.42], [9.871, 2.296, 2.247], [0.701, 2.737, 4.775], [2.14, 9.176, 0.502], [5.825, 2.216, 9.89], [9.804, 5.517, 6.643], [8.849, 2.333, 7.683], [6.784, 4.12, 8.209], [6.61, 9.696, 4.68], [9.347, 8.305, 9.367], [5.698, 4.257, 4.227], [3.925, 3.865, 8.331], [5.006, 6.658, 8.197], [4.271, 0.501, 9.242], [0.582, 3.245, 9.477], [0.74, 7.908, 7.081], [8.103, 3.868, 0.962], [8.936, 1.11, 0.168], [6.794, 0.545, 1.977], [8.001, 3.714, 5.545], [6.732, 5.927, 6.128], [2.333, 6.046, 8.391], [8.532, 9.601, 6.62], [3.952, 7.13, 0.697], [3.669, 3.641, 5.651], [9.783, 5.671, 9.419], [9.618, 9.414, 1.895], [5.663, 9.136, 7.041], [3.195, 1.715, 7.501], [3.877, 2.469, 3.273], [7.976, 5.551, 3.779], [8.873, 0.88, 3.903], [3.139, 8.563, 7.924], [3.296, 5.069, 3.408]], "Si": [[8.157, 7.003, 3.049], [5.588, 0.311, 5.921], [2.284, 7.317, 7.286], [9.761, 1.897, 8.906], [7.014, 4.914, 4.904], [1.846, 5.707, 2.984], [4.111, 3.836, 4.081], [0.455, 1.611, 3.699], [3.105, 8.279, 1.585], [2.992, 3.279, 7.037], [8.862, 6.829, 0.023]]}}, "run_times": ["a learned potential's quench at 7 K/ps in LAMMPS, 4 melts to a run, 4 runs (400 atoms): 3,909 to 4,590 s each on 4 vCPUs (AMD EPYC).", "a learned potential's quench of 6 small cells in LAMMPS (80 atoms): 261 s on 4 vCPUs (AMD EPYC).", "r²SCAN relaxation, 6 runs (80 atoms): 17 to 42 s each on 16 vCPUs (AMD EPYC, Intel Xeon).", "r²SCAN single point, 6 runs (80 atoms): 5 to 16 s each on 16 vCPUs (AMD EPYC, Intel Xeon).", "HSE06 single point, 6 runs (80 atoms): 15 to 38 s each on 16 vCPUs (AMD EPYC, Intel Xeon)."]}